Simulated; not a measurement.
{"film": "amorphous In–Zn oxide (In:Zn = 5:1)", "defect": "an added H₂ molecule", "series": "H₂ molecules in amorphous In–Zn oxide (In:Zn = 5:1), from site to site", "method": "Plane-wave PAW DFT in our DFT code, at the one k-point (¼, ¼, ¼) and at the film's own fixed lattice. r²SCAN found the structures, with the middle of a smooth cutoff at 330 eV in the searches and then at 540 eV. HSE06, DD-PBE0 and HISS are single points at those structures, at 510 eV. DD-PBE0 has 1/ε∞ = 0.244 of exact exchange, by the film's calculated ε∞, and HISS is a double range-separated hybrid. An even number of electrons was relaxed without spin, and then tested for a lower magnetic state in r²SCAN, but in the hybrids only at saddles with a narrow gap. \"HSE06, relaxed\" is no single point, but has each structure converged again in HSE06. At each charge DFT relaxed starting structures about the site, and for a full shell that stayed there a learned potential proposed more. The lowest form at the site was taken, which needn't be the lowest in the cell. Where hops were searched, it then settled, step by step, into any lower minimum that it reaches with its electrons kept, either over less than 0.2 eV or, if that minimum is no hop away, by a way no higher than its lowest hop. Values are for the settled form unless they say otherwise. Only intact H₂ was searched, and a split pair may lie lower. Its turning is treated as a harmonic vibration, which is crude in a wide void. A hop moves an O or H by over 1.5 Å to another site, or changes what an H is bonded to. It keeps any trapped electrons at every minimum and saddle on its way, and in r²SCAN has a barrier back of at least 0.15 eV. Its barrier is r²SCAN's highest saddle over the start, with no zero-point energy or correction for images. Where it has several, those within 0.1 eV of that one were tested too, and some lower ones, as where its prefactor is large. Its rate adds the waiting time over any of them that lengthens the wait by a quarter or more in some method. An untested one may still be the slowest. A rate is along that one way, and counts no time in any minimum but the start. A hop's end may fall further. A single hop may be undone, so these aren't the activation energies of diffusion. Climbing-image nudged elastic bands (NEBs) ran towards the likeliest neighbouring minima. A saddle was sought at each hump, and any that converged was relaxed down both sides, until saddles, or NEBs with no hump, joined the two ends, or a few rounds had run. The lowest hops found are given, with each sort of end in turn. Rates are from harmonic transition-state theory with quantum modes and no thermal expansion, times Skodje and Truhlar's tunnelling factor for a parabolic barrier. A prefactor is one saddle's rate divided by exp(−barrier/kT), so it includes the zero-point energy, which the barrier leaves out. Every method's rate has r²SCAN's prefactor, in which any other mode within 15 cm⁻¹ of zero counts as 15. The modes are the whole cell's, at the lower cutoff. Structures and charges are r²SCAN's. In, Ga and Zn count as bonded to O within 2.65, 2.35 and 2.5 Å, and to H within 2.45, 2.2 and 2.25. A bond to O is broken or made if it passes that by 0.15 Å on both sides. Coordinates are in Å from the O, the vacant site, the H or the middle of two H.", "film's_making": "The film is modelled by 7 cubic, periodic and stoichiometric cells of 174 atoms, with no surface and no hydrogen of their own. A learned potential cooled each from a melt, at 30 K/ps from 1,900 to 700 K, at no pressure. Most compositions were cooled more slowly, but those like this one then tend to crystallise. 1 more of this film's cells was dropped for beginning to crystallise. r²SCAN relaxed the cells to zero pressure, though a cube keeps a shear stress of about 1 GPa, and aged them: it put a vacancy (neutral, and +2) or a proton at each O, or a hydride beside each metal atom, relaxed, undid that and relaxed again, and kept any form that was over 0.04 eV lower with no O–O or metal–metal bond. A wider search can still find lower ones. A sputtered or ALD film isn't made so, and its structure may differ.", "known_errors": "At 34 sites r²SCAN's search was repeated with twice the effort and another seed. Of their 50 lowest barriers, 37 stayed within 0.05 eV. The rest moved by a median of 24%, and three several-fold, mostly as the defect began in another form. At the full cutoff and with opposite finite differences, 12 hops' r²SCAN prefactors moved by 0.08 of a decade (root mean square; 20%), but the harmonic approximation itself wasn't tested. Converged again in cells eight times as large, in r²SCAN at the lower cutoff, 61 barriers moved by 0.10 eV (root mean square; 12% of their mean), and most where the defect rearranges the film widely. Nine more had saddles whose filled level lay over r²SCAN's conduction edge or within 0.3 eV of it, and at least four of those ionised. Even with their electrons kept at the defect, the nine fell by 25% on average (17% in HSE06 at those structures), and two by over 75%. At the same structures, 31 r²SCAN barriers differed in VASP by 0.05 eV (root mean square; 6%). Against the RPA at the same structures, 36 barriers of defects with H were on average 12% lower in r²SCAN, and 7 to 8% in HSE06 and DD-PBE0, while HISS's scattered by 12%. For 24 of bare vacancies, the root mean square difference was 5% in HSE06 and DD-PBE0, 10% in r²SCAN and 14% in HISS.", "lab_check": "We found no measured barrier or rate that is known to be this defect's, so these values are unchecked. Models of films' anneals and transistors' drift that were built on like calculations have missed their tests against measurements.", "cell": {"atoms": "In60 Zn12 O102", "side_Å": 13.24, "film's_density_g/cm³": 6.63}, "site": "cell 6, site 87, an O that was chosen beside its cell's widest void", "charges": [{"charge": "0", "start": {"hydrogen_is": "H₂", "hydrogen": [{"nearest_O_Å": 2.24, "other_H_Å": 0.752, "Bader_charge_e": -0.01}, {"nearest_O_Å": 2.193, "other_H_Å": 0.752, "Bader_charge_e": -0.02}]}, "search": "33 relaxations at neighbouring places, 28 NEBs and 31 saddles", "ionising": "It can give electrons to the conduction band, as it becomes two hydroxyls. In r²SCAN the lowest such way found has its top 1.73 eV over the start. That is only an upper bound, and has no rate, since the band lies well over its true edge at this k-point.", "hops": [{"hop": "from H₂ to one H on metal and a hydroxyl", "saddles_on_the_way": 3, "H_moves_Å": [2.24, 0.24], "film's_change": {"furthest_move": "In by 1.20 Å", "move_over_0.5_Å": "3 In and 2 O", "bonds_broken": "7 In–O", "bonds_made": "5 In–O"}, "saddle": {"its_unstable_mode_moves_most": "H", "hydrogen": [{"nearest_O_Å": 1.113, "next_O_Å": 1.32, "between_those_O_Å": 2.43, "nearest_O's_metals": "In at 2.06 Å (5 O), In at 2.37 Å (6 O), In at 2.42 Å (6 O)", "other_H_Å": 2.504, "Bader_charge_e": 0.62}, {"nearest_O_Å": 2.512, "its_metals": "In at 1.77 Å (4 O)", "other_H_Å": 2.504, "Bader_charge_e": -0.4}], "atoms_within_3.5_Å_of_the_moving_H_xyz": "H 0.00 0.00 0.00; O 0.37 -0.84 -0.63; O -0.64 0.95 0.66; In -1.75 -0.31 -1.56; H 0.26 -1.30 2.13; In 2.39 -0.91 -0.24; In -1.32 -0.52 2.21; O -1.03 1.63 -1.96; O -2.38 -1.31 0.53; In 0.84 1.80 2.00; O 2.43 0.62 1.36; In -1.12 2.88 -0.15; In 0.91 1.22 -2.93; O 0.18 -0.70 -3.34; In -1.56 -3.12 0.02; In 0.48 -2.54 -2.35", "imaginary_wavenumber_cm⁻¹": 101}, "end": {"hydrogen_is": "one H on metal and a hydroxyl", "hydrogen": [{"nearest_O_Å": 0.992, "next_O_Å": 1.75, "between_those_O_Å": 2.71, "nearest_O's_metals": "In at 2.19 Å (5 O), In at 2.20 Å (5 O), In at 2.31 Å (4 O)", "other_H_Å": 2.641, "Bader_charge_e": 0.61}, {"nearest_O_Å": 2.427, "its_metals": "In at 1.76 Å (4 O)", "other_H_Å": 2.641, "Bader_charge_e": -0.38}]}, "end_over_the_start_eV": {"r²SCAN": 0.84, "HSE06": 0.79, "DD-PBE0": 0.78, "HISS": 0.88, "HSE06, relaxed": 0.77}, "barrier_eV": {"r²SCAN": 1.15, "HSE06": 1.09, "DD-PBE0": 1.08, "HISS": 1.21, "HSE06, relaxed": 1.05}, "barrier's_range_across_methods": {"eV": 0.16, "percent_of_their_mean": 15}, "repeats": [{"method": "Exact exchange with RPA correlation in our DFT code, on r²SCAN's orbitals, with a screening cutoff of 200 eV and at the same k-point and structures. The program warns of so coarse a mesh, but in one InGaZnO₄ cell a 2×2×2 one moved a level and two barriers by under 0.01 eV (about 1% of a barrier).", "barrier_eV": 1.34}], "zero-point_change_eV": -0.07, "other_saddles_that_slow_it": [{"over_r²SCAN's_highest_eV": {"r²SCAN": -0.31, "HSE06": -0.41, "DD-PBE0": -0.41, "HISS": -0.58}, "imaginary_wavenumber_cm⁻¹": 262, "zero-point_change_eV": 0.05, "prefactor_THz": {"100 °C": 9.1, "250 °C": 13.0, "400 °C": 14.0}}], "rates": {"100 °C": {"prefactor_THz": 3700.0, "log10_of_the_rate_per_second": {"r²SCAN": 0.1, "HSE06": 0.9, "DD-PBE0": 0.9, "HISS": -0.8, "HSE06, relaxed": 1.4}, "range_in_decades": 2.2, "H's_rate_over_D's": 1.7}, "250 °C": {"prefactor_THz": 2200.0, "log10_of_the_rate_per_second": {"r²SCAN": 4.2, "HSE06": 4.9, "DD-PBE0": 4.9, "HISS": 3.7, "HSE06, relaxed": 5.3}, "range_in_decades": 1.6, "H's_rate_over_D's": 1.6}, "400 °C": {"prefactor_THz": 1600.0, "log10_of_the_rate_per_second": {"r²SCAN": 6.4, "HSE06": 7.0, "DD-PBE0": 7.0, "HISS": 6.1, "HSE06, relaxed": 7.3}, "range_in_decades": 1.2, "H's_rate_over_D's": 1.4}}, "notes": ["Its prefactor is unusually large, as the modes are much softer at the saddle. The harmonic rate may be too high.", "Its rates, and H's over D's (in r²SCAN), count the other saddle given too, while the barrier and the prefactor beside them are those of r²SCAN's highest alone. A height over it is from single points at both saddles, as the search left them, with spin tested only at a narrow gap. Relaxed HSE06 takes HSE06's."]}, {"hop": "from H₂ to one H on metal and a hydroxyl", "saddles_on_the_way": 1, "H_moves_Å": [1.94, 0.25], "film's_change": {"furthest_move": "In by 0.84 Å", "move_over_0.5_Å": "1 In and 1 O", "bonds_broken": "1 In–O"}, "saddle": {"its_unstable_mode_moves_most": "H", "hydrogen": [{"nearest_O_Å": 1.314, "next_O_Å": 2.64, "between_those_O_Å": 3.11, "nearest_O's_metals": "Zn at 2.02 Å (4 O), In at 2.16 Å (5 O), In at 2.30 Å (6 O)", "its_metals": "Zn at 2.23 Å (4 O)", "other_H_Å": 0.981, "Bader_charge_e": 0.36}, {"nearest_O_Å": 2.284, "its_metals": "In at 2.05 Å (4 O)", "other_H_Å": 0.981, "Bader_charge_e": -0.38}], "atoms_within_3.5_Å_of_the_moving_H_xyz": "H 0.00 0.00 0.00; H -0.85 0.42 0.25; O 1.24 -0.32 -0.30; Zn 1.61 1.13 1.06; In 1.16 0.96 -2.04; O -0.83 0.63 -2.42; O 0.32 0.75 2.55; O -1.96 -1.95 0.01; O 1.25 2.45 -0.43; O 0.73 -2.61 1.13; In -0.22 -2.90 -0.75; In -2.64 1.39 0.49; In 0.14 -1.36 2.72; In 2.68 -2.09 0.01", "imaginary_wavenumber_cm⁻¹": 999}, "end": {"hydrogen_is": "one H on metal and a hydroxyl", "hydrogen": [{"nearest_O_Å": 0.975, "next_O_Å": 2.44, "between_those_O_Å": 2.77, "nearest_O's_metals": "Zn at 2.09 Å (4 O), In at 2.22 Å (5 O), In at 2.31 Å (6 O)", "other_H_Å": 1.951, "Bader_charge_e": 0.57}, {"nearest_O_Å": 2.485, "its_metals": "In at 1.78 Å (4 O)", "other_H_Å": 1.951, "Bader_charge_e": -0.42}]}, "end_over_the_start_eV": {"r²SCAN": 0.82, "HSE06": 0.74, "DD-PBE0": 0.74, "HISS": 0.83, "HSE06, relaxed": 0.74}, "barrier_eV": {"r²SCAN": 1.33, "HSE06": 1.39, "DD-PBE0": 1.39, "HISS": 1.57, "HSE06, relaxed": 1.38}, "barrier's_range_across_methods": {"eV": 0.24, "percent_of_their_mean": 17}, "zero-point_change_eV": -0.09, "rates": {"100 °C": {"prefactor_THz": 330.0, "log10_of_the_rate_per_second": {"r²SCAN": -3.5, "HSE06": -4.2, "DD-PBE0": -4.3, "HISS": -6.7, "HSE06, relaxed": -4.1}, "range_in_decades": 3.2, "H's_rate_over_D's": 4.1}, "250 °C": {"prefactor_THz": 100.0, "log10_of_the_rate_per_second": {"r²SCAN": 1.2, "HSE06": 0.6, "DD-PBE0": 0.6, "HISS": -1.1, "HSE06, relaxed": 0.7}, "range_in_decades": 2.3, "H's_rate_over_D's": 2.9}, "400 °C": {"prefactor_THz": 55.0, "log10_of_the_rate_per_second": {"r²SCAN": 3.8, "HSE06": 3.4, "DD-PBE0": 3.3, "HISS": 2.0, "HSE06, relaxed": 3.4}, "range_in_decades": 1.8, "H's_rate_over_D's": 2.4}}}, {"hop": "H₂ moves to another place", "saddles_on_the_way": 1, "H_moves_Å": [3.51, 4.66], "film's_change": {"furthest_move": "O by 0.19 Å"}, "saddle": {"its_unstable_mode_moves_most": "H", "hydrogen": [{"nearest_O_Å": 1.614, "its_metals": "In at 2.17 Å (4 O)", "other_H_Å": 0.779, "Bader_charge_e": 0.13}, {"nearest_O_Å": 2.137, "its_metals": "In at 2.08 Å (4 O), In at 2.41 Å (5 O)", "other_H_Å": 0.779, "Bader_charge_e": -0.17}], "atoms_within_3.5_Å_of_the_moving_H_xyz": "H 0.00 0.00 0.00; H -0.70 0.34 -0.06; In 0.50 1.57 1.27; O 2.02 0.33 0.61; O -0.23 -1.66 -1.35; O -2.23 0.84 -0.18; In 1.80 -1.23 -1.02; O -1.16 0.81 2.40; In -2.23 -0.43 -1.90; In -2.68 -0.33 1.46; O -0.08 3.15 0.19; Zn 2.35 -1.11 1.99; O -1.40 1.33 -2.73; In -1.80 2.71 -0.89; O -3.01 -1.73 -0.15", "imaginary_wavenumber_cm⁻¹": 344}, "end": {"hydrogen_is": "H₂", "hydrogen": [{"nearest_O_Å": 2.309, "its_metals": "In at 2.38 Å (5 O)", "other_H_Å": 0.762, "Bader_charge_e": -0.16}, {"nearest_O_Å": 1.877, "its_metals": "In at 2.37 Å (5 O)", "other_H_Å": 0.762, "Bader_charge_e": 0.13}]}, "end_over_the_start_eV": {"r²SCAN": 0.28, "HSE06": 0.27, "DD-PBE0": 0.27, "HISS": 0.26, "HSE06, relaxed": 0.26}, "barrier_eV": {"r²SCAN": 1.65, "HSE06": 1.66, "DD-PBE0": 1.66, "HISS": 1.76, "HSE06, relaxed": 1.64}, "barrier's_range_across_methods": {"eV": 0.12, "percent_of_their_mean": 7}, "zero-point_change_eV": 0.03, "rates": {"100 °C": {"prefactor_THz": 4.3, "log10_of_the_rate_per_second": {"r²SCAN": -9.7, "HSE06": -9.8, "DD-PBE0": -9.8, "HISS": -11.1, "HSE06, relaxed": -9.5}, "range_in_decades": 1.6, "H's_rate_over_D's": 1.1}, "250 °C": {"prefactor_THz": 5.2, "log10_of_the_rate_per_second": {"r²SCAN": -3.2, "HSE06": -3.3, "DD-PBE0": -3.3, "HISS": -4.2, "HSE06, relaxed": -3.1}, "range_in_decades": 1.1, "H's_rate_over_D's": 1.3}, "400 °C": {"prefactor_THz": 5.5, "log10_of_the_rate_per_second": {"r²SCAN": 0.4, "HSE06": 0.3, "DD-PBE0": 0.3, "HISS": -0.4, "HSE06, relaxed": 0.5}, "range_in_decades": 0.9, "H's_rate_over_D's": 1.4}}}]}], "note_on_the_runs": "A run of rough relaxations has up to four, with the time of all and the steps of the longest.", "run_times": ["rough r²SCAN relaxations of a search, in our DFT code, 9 runs (176 atoms): 197 to 1,160 s each on 4 vCPUs (AMD EPYC).", "rough r²SCAN bands, with their saddles and descents, in our DFT code, 24 runs (176 atoms): 197 to 3,630 s each on 8 vCPUs (AMD EPYC, Intel Xeon).", "rough r²SCAN bands, with their saddles and descents, in our DFT code, 4 runs (176 atoms): 511 to 1,532 s each on 4 vCPUs (AMD EPYC, Intel Xeon).", "r²SCAN saddle search and single point, in our DFT code, 4 runs (176 atoms): 232 to 943 s each on 8 vCPUs (AMD EPYC).", "single points in HSE06, DD-PBE0, HISS, with the search for lower states, in our DFT code, 6 runs (176 atoms): 43 to 79 s each on one H100.", "HSE06 saddle search and single point, in our DFT code, 3 runs (176 atoms): 33 to 52 s each on one H100.", "r²SCAN relaxation and single point, in our DFT code, 3 runs (176 atoms): 213 to 340 s each on 8 vCPUs (AMD EPYC, Intel Xeon).", "HSE06 relaxation and single point, in our DFT code, 3 runs (176 atoms): 29 to 32 s each on one H100.", "the whole cell's rough r²SCAN force constants, by finite differences, in our DFT code, 5 runs (176 atoms): 214 to 304 s each on one H100.", "single point with r²SCAN, then the RPA, in our DFT code, 2 runs (176 atoms): 327 s each on one H100.", "single points in r²SCAN, HSE06, DD-PBE0, HISS, with the search for lower states, in our DFT code, 2 runs (176 atoms): 45 to 57 s each on one H100."]}